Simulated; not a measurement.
{"material": "Pnma Sb₂Se₃(100) on Pnma Na₂S₅(110)", "family": "junctions of semiconductors and insulators", "design": {"substrate": "Na2S5", "film": "Sb2Se3", "fit": 1}, "method": "One abrupt interface between two stoichiometric slabs in vacuum, at 0 K, with the film strained to the substrate. Indices are on the axes of each space group's standard setting. Each crystal was relaxed beforehand in r²SCAN+rVV10 in VASP. The learned potential PET-MAD ranked its faces and endings, and with D3 chose the arrangement, and but for magnetic metals and some other magnets set the film's thinning and inner displacements and each slab's far face, which DFT holds as they are. r²SCAN+rVV10 in our DFT code (PAW, 480 eV, dipole correction) relaxed up to 6 Å on each side of the interface, and the same atoms of each slab alone, for up to three pairs of endings. The values are those of the pair with the highest work of separation less the cost of its two cuts, which is the potential's less what the bare slabs gain in DFT. Band edges are those of the unstrained bulk crystals in HSE06, plus any spin–orbit shift from r²SCAN in VASP, lined up by the atoms' potentials in each slab's middle, and followed to the interface along any field there.", "check_against_measurements": {"summary": "The valence offsets were compared with published measurements on 103 pairs, whatever face was measured, and the conduction offsets on 40, many of them derived from measured gaps. They were 0.91 and 0.93 eV off (root mean square). Half of the valence offsets were within 0.38 eV, but 19 missed by over 1 eV, and the worst by 3.9 eV. Sorted afterwards, those with a face that is said to be made neutral by a partly filled plane, or with a warning of a field, did no better than predicting no change, and those with a gap of over 6 eV were about 1.2 eV off. The work and the dipole are unchecked. About a fifth of the library was added after this comparison: most of its magnets, ordered alloys and semimetals, every crystal of over 24 atoms, and those with Pr, Nd or a noble gas.", "properties": {"valence offset": {"bar": "missed, with a mean error in a change of 0.92 eV, against a bar of 0.35 and 1.76 for predicting no change", "least_change_taken_as_resolved": "0.95 eV"}, "conduction offset": {"bar": "missed, with a mean error in a change of 0.70 eV, against a bar of 0.35 and 1.42 for predicting no change", "least_change_taken_as_resolved": "0.95 eV"}}}, "warnings": ["Only those faces of Na₂S₅ that have small cells were tried, so it may have one of lower energy.", "Nothing tests how far the two crystals would react in time, or whether this interface could be grown. Other faces, endings or oxygen contents can give very different values."], "caution": "Some of these results are doubtful; see the notes after them.", "substrate": {"formula": "Na2S5", "space_group": "Pnma", "lattice_lengths_A": [7.573, 14.385, 5.74], "face": "(110)", "cells_in_the_ending": 1, "outer_planes_before_relaxing": "NaS, S at 0.9 Å, S₃ at 1.5 Å, Na₂ at 2.2 Å (the cut goes through a plane of NaS₂, and leaves it partly filled, with NaS)", "on_the_relaxed_bare_face": "each element's outermost atom lies at a depth of 0.0 Å for S and 0.3 Å for Na", "hse06_gap_eV": 2.78, "r2scan_rvv10_gap_without_spin_orbit_coupling_eV": 1.96, "spin_orbit_coupling_included": false, "bare_ionisation_energy_eV": 5.09, "bare_electron_affinity_eV": 2.31}, "film": {"formula": "Sb2Se3", "space_group": "Pnma", "lattice_lengths_A": [11.993, 3.991, 11.636], "face": "(100)", "cells_in_the_ending": 1, "outer_planes_before_relaxing": "Se, SbSe at 0.9 Å, SbSe at 2.0 Å, SbSe at 3.0 Å", "on_the_relaxed_bare_face": "each element's outermost atom lies at a depth of 0.0 Å for Se and 0.8 Å for Sb", "note": "The lattice lengths are the unstrained crystal's, and the bare levels the strained film's.", "hse06_gap_eV": 1.34, "r2scan_rvv10_gap_without_spin_orbit_coupling_eV": 1.12, "spin_orbit_coupling_included": true, "bare_ionisation_energy_eV": 5.5, "bare_electron_affinity_eV": 4.16}, "fit": "4 cells of Sb₂Se₃(100) on 2 of Na₂S₅(110), with [001] along [001], in 186.6 Å² and 328 atoms; the film is strained by +1.8% and −1.3% in the plane and +0.0% along its normal", "values": {"valence_offset_eV": -0.03, "conduction_offset_eV": -1.47, "work_of_separation_J_per_m2": 0.2, "shortest_distance_across_A": 2.84, "interface_dipole_eV": 0.38, "alignment": "between types I and II, as the two valence edges are nearly level"}, "standard_errors": {}, "definitions": {"valence_offset_eV": "The film's valence edge less the substrate's.", "conduction_offset_eV": "The film's conduction edge less the substrate's.", "work_of_separation_J_per_m2": "The energy to part the interface into two relaxed slabs, with the film still strained.", "shortest_distance_across_A": "The shortest distance between an atom of the substrate and one of the film.", "interface_dipole_eV": "How far joining raises the film's levels against the substrate's, from where a common vacuum level puts them."}, "search": ["the learned potential PET-MAD, with D3's dispersion, relaxed 32 placings, and has a work of separation of 0.22 J/m² for this one", "Na₂S₅ ends, before relaxing and in one cell of its face, in NaS, S at 0.9 Å, S₃ at 1.5 Å, Na₂ at 2.2 Å (the cut goes through a plane of NaS₂, and leaves it partly filled, with NaS)", "Sb₂Se₃ ends, before relaxing and in one cell of its face, in Se, SbSe at 0.9 Å, SbSe at 2.0 Å, SbSe at 3.0 Å"], "other_endings": [], "bonding": "shortest distance across 2.84 Å (Se–Na, the film's atom first); contacts within 1.17 times their covalent radii and 0.7 Å of both atoms' shortest: Se–Na 1.6 per nm² at 2.84–3.15 Å", "structure": {"cell_A": [[11.479, 0.0, 0.0], [0.0, 16.257, 0.0], [0.0, 0.0, 60.48]], "symbols": "S Na S S S S Na Na S S S S S Na Na S S S S S Na Na S S S S S Na Na S S S S S Na Na S S S S S Na Na S S S S S Na Na S S S S S Na Na S S S S S Na Na S S S S S Na Na S S S S S Na Na S S S S Na S S Na S S S S Na Na S S S S S Na Na S S S S S Na Na S S S S S Na Na S S S S S Na Na S S S S S Na Na S S S S S Na Na S S S S S Na Na S S S S S Na Na S S S S S Na Na S S S S S Na Na S S S S Na S Se Sb Se Se Sb Sb Se Se Sb Se Se Sb Se Se Sb Sb Se Se Sb Se Se Sb Se Se Sb Sb Se Se Sb Se Se Sb Se Se Sb Sb Se Se Sb Se Se Sb Se Se Sb Sb Se Se Sb Se Se Sb Se Se Sb Sb Se Se Sb Se Se Sb Se Se Sb Sb Se Se Sb Se Se Sb Se Se Sb Sb Se Se Sb Se Se Sb Se Se Sb Sb Se Se Sb Se Se Sb Se Se Sb Sb Se Se Sb Se Se Sb Se Se Sb Sb Se Se Sb Se Se Sb Se Se Sb Sb Se Se Sb Se Se Sb Se Se Sb Sb Se Se Sb Se Se Sb Se Se Sb Sb Se Se Sb Se Se Sb Se Se Sb Sb Se Se Sb Se Se Sb Se Se Sb Sb Se Se Sb Se", "substrate_atoms": 168, "positions_from_the_learned_potential_A": [[4.97, 3.69, 7.54], [1.48, 5.38, 7.87], [0.86, 2.81, 8.45], [4.07, 5.0, 8.89], [4.86, 10.51, 9.0], [5.03, 6.87, 8.89], [2.9, 8.74, 9.9], [0.05, 0.57, 9.9], [0.68, 10.55, 10.3], [0.86, 6.74, 10.24], [1.56, 12.45, 10.31], [3.55, 2.2, 10.88], [4.77, 14.57, 11.0], [1.22, 3.99, 11.06], [4.08, 11.83, 11.58], [1.98, 1.23, 11.78], [0.67, 13.62, 11.79], [4.47, 3.37, 12.33], [3.87, 9.1, 12.43], [3.52, 5.22, 12.43], [0.02, 7.06, 13.04], [2.88, 15.13, 13.06], [2.23, 8.9, 13.66], [1.92, 5.04, 13.72], [1.3, 10.74, 13.76], [5.1, 0.48, 14.21], [3.82, 12.84, 14.34], [1.69, 2.29, 14.36], [4.56, 10.05, 15.06], [0.95, 15.77, 15.08], [2.23, 11.87, 15.22], [4.16, 1.61, 15.67], [4.79, 7.31, 15.71], [5.1, 3.45, 15.77], [2.87, 5.29, 16.39], [0.0, 13.42, 16.39], [0.64, 7.13, 17.01], [0.95, 3.28, 17.07], [1.57, 8.98, 17.11], [3.51, 14.97, 17.56], [4.79, 11.08, 17.7], [1.18, 0.53, 17.72], [4.05, 8.29, 18.41], [1.92, 14.0, 18.44], [0.64, 10.11, 18.57], [4.44, 16.1, 19.02], [3.82, 5.54, 19.06], [3.51, 1.69, 19.12], [0.0, 3.53, 19.74], [2.87, 11.66, 19.74], [2.23, 5.37, 20.36], [1.92, 1.51, 20.42], [1.3, 7.21, 20.46], [5.1, 13.21, 20.91], [3.82, 9.31, 21.05], [1.69, 15.02, 21.07], [4.56, 6.53, 21.77], [0.95, 12.24, 21.79], [2.23, 8.34, 21.92], [4.16, 14.34, 22.37], [4.79, 3.78, 22.41], [5.12, 16.18, 22.53], [2.88, 1.74, 23.09], [11.46, 9.97, 23.06], [0.7, 3.64, 23.64], [0.98, 15.98, 23.75], [1.62, 5.5, 23.7], [3.51, 11.48, 24.39], [4.87, 7.61, 24.32], [1.14, 13.23, 24.58], [4.09, 4.77, 24.94], [1.85, 10.52, 25.12], [0.75, 6.71, 25.16], [4.41, 12.57, 25.93], [3.67, 2.05, 25.83], [3.49, 14.44, 26.05], [0.1, 0.04, 26.36], [3.06, 8.46, 26.32], [2.12, 1.97, 27.2], [1.82, 14.28, 27.2], [1.05, 3.77, 27.1], [3.52, 5.99, 27.29], [4.32, 3.44, 28.18], [1.87, 5.27, 28.25], [10.71, 3.69, 7.54], [7.22, 5.38, 7.87], [6.6, 2.81, 8.45], [9.81, 5.0, 8.89], [10.6, 10.51, 9.0], [10.77, 6.87, 8.89], [8.64, 8.74, 9.9], [5.79, 0.57, 9.9], [6.42, 10.55, 10.3], [6.6, 6.74, 10.24], [7.3, 12.45, 10.31], [9.29, 2.2, 10.88], [10.51, 14.57, 11.0], [6.96, 3.99, 11.06], [9.82, 11.83, 11.58], [7.72, 1.23, 11.78], [6.41, 13.62, 11.79], [10.21, 3.37, 12.33], [9.61, 9.1, 12.43], [9.26, 5.22, 12.43], [5.76, 7.06, 13.04], [8.62, 15.13, 13.06], [7.97, 8.9, 13.66], [7.66, 5.04, 13.72], [7.03, 10.74, 13.76], [10.84, 0.48, 14.21], [9.56, 12.84, 14.34], [7.43, 2.29, 14.36], [10.3, 10.05, 15.06], [6.69, 15.77, 15.08], [7.97, 11.87, 15.22], [9.9, 1.61, 15.67], [10.53, 7.31, 15.71], [10.84, 3.45, 15.77], [8.61, 5.29, 16.39], [5.74, 13.42, 16.39], [6.38, 7.13, 17.01], [6.69, 3.28, 17.07], [7.31, 8.98, 17.11], [9.25, 14.97, 17.56], [10.53, 11.08, 17.7], [6.92, 0.53, 17.72], [9.79, 8.29, 18.41], [7.66, 14.0, 18.44], [6.38, 10.11, 18.57], [10.18, 16.1, 19.02], [9.56, 5.54, 19.06], [9.25, 1.69, 19.12], [5.74, 3.53, 19.74], [8.61, 11.66, 19.74], [7.97, 5.37, 20.36], [7.66, 1.51, 20.42], [7.03, 7.21, 20.46], [10.84, 13.21, 20.91], [9.56, 9.31, 21.05], [7.43, 15.02, 21.07], [10.3, 6.53, 21.77], [6.69, 12.24, 21.79], [7.97, 8.34, 21.92], [9.9, 14.34, 22.37], [10.53, 3.78, 22.41], [10.85, 16.19, 22.49], [8.64, 1.73, 23.15], [5.75, 9.96, 23.1], [6.44, 3.62, 23.64], [6.68, 16.0, 23.86], [7.37, 5.48, 23.71], [9.22, 11.49, 24.52], [10.6, 7.6, 24.27], [6.9, 13.25, 24.6], [9.91, 4.77, 25.05], [7.58, 10.51, 25.28], [6.46, 6.64, 25.19], [10.13, 12.6, 26.03], [9.61, 2.03, 25.92], [9.24, 14.48, 26.13], [5.7, 0.11, 26.53], [8.74, 8.23, 26.21], [7.98, 2.04, 27.19], [7.6, 14.38, 27.37], [7.08, 3.91, 26.92], [9.76, 6.0, 27.56], [10.11, 3.44, 28.55], [7.93, 5.33, 28.2], [11.29, 3.17, 52.94], [1.47, 5.2, 52.09], [8.27, 5.19, 52.1], [3.54, 3.16, 50.95], [9.48, 3.17, 50.85], [5.7, 5.2, 49.99], [0.51, 5.2, 49.7], [7.13, 3.16, 48.87], [2.4, 3.17, 48.63], [4.2, 5.2, 47.81], [9.94, 3.17, 46.84], [8.17, 5.21, 46.07], [1.36, 5.2, 45.85], [6.24, 3.16, 44.97], [0.04, 3.17, 44.67], [3.96, 5.21, 43.98], [9.22, 5.21, 43.7], [2.62, 3.17, 42.81], [7.3, 3.16, 42.59], [5.53, 5.22, 41.81], [11.27, 3.18, 40.84], [1.56, 5.19, 40.07], [8.37, 5.21, 39.85], [3.49, 3.18, 38.96], [9.69, 3.18, 38.67], [5.76, 5.2, 37.99], [0.51, 5.2, 37.69], [7.1, 3.17, 36.81], [2.42, 3.19, 36.59], [4.2, 5.2, 35.81], [9.89, 3.08, 34.91], [8.09, 5.14, 34.08], [1.25, 5.21, 33.9], [6.23, 3.09, 33.12], [11.36, 3.14, 32.75], [3.69, 5.17, 32.13], [9.28, 5.18, 31.76], [2.55, 3.12, 30.76], [7.14, 3.14, 30.71], [5.47, 5.18, 30.11], [11.29, 7.23, 52.94], [1.47, 9.26, 52.09], [8.27, 9.26, 52.1], [3.54, 7.22, 50.95], [9.48, 7.23, 50.85], [5.7, 9.26, 49.99], [0.51, 9.26, 49.7], [7.13, 7.23, 48.87], [2.4, 7.23, 48.63], [4.2, 9.26, 47.81], [9.94, 7.23, 46.84], [8.17, 9.28, 46.07], [1.36, 9.27, 45.85], [6.24, 7.22, 44.97], [0.04, 7.24, 44.67], [3.96, 9.27, 43.98], [9.22, 9.27, 43.7], [2.62, 7.24, 42.81], [7.3, 7.23, 42.59], [5.53, 9.28, 41.81], [11.27, 7.24, 40.84], [1.56, 9.26, 40.07], [8.37, 9.27, 39.85], [3.49, 7.24, 38.96], [9.69, 7.24, 38.67], [5.76, 9.27, 37.99], [0.51, 9.26, 37.69], [7.1, 7.23, 36.81], [2.42, 7.25, 36.59], [4.2, 9.26, 35.81], [9.9, 7.28, 34.87], [8.15, 9.28, 34.08], [1.4, 9.29, 33.79], [6.21, 7.22, 33.08], [11.42, 7.22, 32.69], [3.73, 9.3, 31.93], [9.17, 9.25, 31.69], [2.56, 7.2, 30.79], [7.25, 7.29, 30.73], [5.53, 9.19, 29.74], [11.29, 11.29, 52.94], [1.47, 13.33, 52.09], [8.27, 13.32, 52.1], [3.54, 11.29, 50.95], [9.48, 11.29, 50.85], [5.7, 13.33, 49.99], [0.51, 13.32, 49.7], [7.13, 11.29, 48.87], [2.4, 11.29, 48.63], [4.2, 13.33, 47.81], [9.94, 11.29, 46.84], [8.17, 13.34, 46.07], [1.36, 13.33, 45.85], [6.24, 11.29, 44.97], [0.04, 11.3, 44.67], [3.96, 13.34, 43.98], [9.22, 13.34, 43.7], [2.62, 11.3, 42.81], [7.3, 11.29, 42.59], [5.53, 13.34, 41.81], [11.27, 11.31, 40.84], [1.56, 13.32, 40.07], [8.37, 13.34, 39.85], [3.49, 11.31, 38.96], [9.69, 11.31, 38.67], [5.76, 13.33, 37.99], [0.51, 13.32, 37.69], [7.1, 11.3, 36.81], [2.42, 11.32, 36.59], [4.2, 13.33, 35.81], [9.93, 11.29, 34.81], [8.05, 13.32, 33.93], [1.4, 13.28, 33.74], [6.21, 11.32, 32.84], [11.47, 11.29, 32.66], [3.77, 13.33, 31.74], [9.24, 13.31, 31.61], [2.57, 11.26, 30.53], [7.19, 11.27, 30.45], [5.51, 13.34, 29.62], [11.29, 15.36, 52.94], [1.47, 1.14, 52.09], [8.27, 1.13, 52.1], [3.54, 15.35, 50.95], [9.48, 15.36, 50.85], [5.7, 1.13, 49.99], [0.51, 1.13, 49.7], [7.13, 15.36, 48.87], [2.4, 15.36, 48.63], [4.2, 1.13, 47.81], [9.94, 15.36, 46.84], [8.17, 1.15, 46.07], [1.36, 1.14, 45.85], [6.24, 15.35, 44.97], [0.04, 15.36, 44.67], [3.96, 1.15, 43.98], [9.22, 1.15, 43.7], [2.62, 15.36, 42.81], [7.3, 15.36, 42.59], [5.53, 1.15, 41.81], [11.27, 15.37, 40.84], [1.56, 1.13, 40.07], [8.37, 1.14, 39.85], [3.49, 15.37, 38.96], [9.69, 15.37, 38.67], [5.76, 1.14, 37.99], [0.51, 1.13, 37.69], [7.1, 15.36, 36.81], [2.42, 15.38, 36.59], [4.2, 1.13, 35.81], [9.93, 15.27, 34.81], [8.11, 1.02, 34.01], [1.35, 1.06, 33.8], [6.29, 15.32, 32.86], [11.4, 15.3, 32.63], [3.62, 1.03, 31.99], [9.3, 1.09, 31.68], [2.52, 15.39, 30.52], [7.29, 15.27, 30.4], [5.53, 1.13, 29.78]], "relaxed_positions_A": [[4.97, 3.69, 7.54], [1.48, 5.38, 7.87], [0.86, 2.81, 8.45], [4.07, 5.0, 8.89], [4.86, 10.51, 9.0], [5.03, 6.87, 8.89], [2.9, 8.74, 9.9], [0.05, 0.57, 9.9], [0.68, 10.55, 10.3], [0.86, 6.74, 10.24], [1.56, 12.45, 10.31], [3.55, 2.2, 10.88], [4.77, 14.57, 11.0], [1.22, 3.99, 11.06], [4.08, 11.83, 11.58], [1.98, 1.23, 11.78], [0.67, 13.62, 11.79], [4.47, 3.37, 12.33], [3.87, 9.1, 12.43], [3.52, 5.22, 12.43], [0.02, 7.06, 13.04], [2.88, 15.13, 13.06], [2.23, 8.9, 13.66], [1.92, 5.04, 13.72], [1.3, 10.74, 13.76], [5.1, 0.48, 14.21], [3.82, 12.84, 14.34], [1.69, 2.29, 14.36], [4.56, 10.05, 15.06], [0.95, 15.77, 15.08], [2.23, 11.87, 15.22], [4.16, 1.61, 15.67], [4.79, 7.31, 15.71], [5.1, 3.45, 15.77], [2.87, 5.29, 16.39], [0.0, 13.42, 16.39], [0.64, 7.13, 17.01], [0.95, 3.28, 17.07], [1.57, 8.98, 17.11], [3.51, 14.97, 17.56], [4.79, 11.08, 17.7], [1.18, 0.53, 17.72], [4.05, 8.29, 18.41], [1.92, 14.0, 18.44], [0.64, 10.11, 18.57], [4.44, 16.1, 19.02], [3.82, 5.54, 19.06], [3.51, 1.69, 19.12], [0.0, 3.53, 19.74], [2.87, 11.66, 19.74], [2.23, 5.37, 20.36], [1.92, 1.51, 20.42], [1.3, 7.21, 20.46], [5.1, 13.21, 20.91], [3.82, 9.31, 21.05], [1.69, 15.02, 21.07], [4.56, 6.53, 21.77], [0.95, 12.24, 21.79], [2.23, 8.34, 21.92], [4.16, 14.34, 22.37], [4.79, 3.78, 22.41], [5.12, 16.18, 22.5], [2.88, 1.73, 23.08], [11.46, 9.97, 23.07], [0.69, 3.63, 23.66], [0.98, 15.99, 23.75], [1.61, 5.5, 23.7], [3.5, 11.49, 24.4], [4.88, 7.6, 24.31], [1.13, 13.23, 24.58], [4.05, 4.76, 24.93], [1.83, 10.52, 25.13], [0.74, 6.68, 25.16], [4.39, 12.57, 25.95], [3.67, 2.03, 25.82], [3.45, 14.43, 26.06], [0.09, -0.01, 26.35], [3.05, 8.43, 26.28], [2.12, 1.95, 27.21], [1.79, 14.26, 27.25], [1.05, 3.75, 27.1], [3.52, 5.97, 27.29], [4.33, 3.41, 28.16], [1.89, 5.23, 28.28], [10.71, 3.69, 7.54], [7.22, 5.38, 7.87], [6.6, 2.81, 8.45], [9.81, 5.0, 8.89], [10.6, 10.51, 9.0], [10.77, 6.87, 8.89], [8.64, 8.74, 9.9], [5.79, 0.57, 9.9], [6.42, 10.55, 10.3], [6.6, 6.74, 10.24], [7.3, 12.45, 10.31], [9.29, 2.2, 10.88], [10.51, 14.57, 11.0], [6.96, 3.99, 11.06], [9.82, 11.83, 11.58], [7.72, 1.23, 11.78], [6.41, 13.62, 11.79], [10.21, 3.37, 12.33], [9.61, 9.1, 12.43], [9.26, 5.22, 12.43], [5.76, 7.06, 13.04], [8.62, 15.13, 13.06], [7.97, 8.9, 13.66], [7.66, 5.04, 13.72], [7.03, 10.74, 13.76], [10.84, 0.48, 14.21], [9.56, 12.84, 14.34], [7.43, 2.29, 14.36], [10.3, 10.05, 15.06], [6.69, 15.77, 15.08], [7.97, 11.87, 15.22], [9.9, 1.61, 15.67], [10.53, 7.31, 15.71], [10.84, 3.45, 15.77], [8.61, 5.29, 16.39], [5.74, 13.42, 16.39], [6.38, 7.13, 17.01], [6.69, 3.28, 17.07], [7.31, 8.98, 17.11], [9.25, 14.97, 17.56], [10.53, 11.08, 17.7], [6.92, 0.53, 17.72], [9.79, 8.29, 18.41], [7.66, 14.0, 18.44], [6.38, 10.11, 18.57], [10.18, 16.1, 19.02], [9.56, 5.54, 19.06], [9.25, 1.69, 19.12], [5.74, 3.53, 19.74], [8.61, 11.66, 19.74], [7.97, 5.37, 20.36], [7.66, 1.51, 20.42], [7.03, 7.21, 20.46], [10.84, 13.21, 20.91], [9.56, 9.31, 21.05], [7.43, 15.02, 21.07], [10.3, 6.53, 21.77], [6.69, 12.24, 21.79], [7.97, 8.34, 21.92], [9.9, 14.34, 22.37], [10.53, 3.78, 22.41], [10.84, 16.18, 22.47], [8.64, 1.72, 23.14], [5.75, 9.97, 23.1], [6.43, 3.61, 23.66], [6.68, 16.0, 23.86], [7.38, 5.46, 23.73], [9.2, 11.49, 24.53], [10.6, 7.6, 24.27], [6.87, 13.24, 24.6], [9.9, 4.77, 25.05], [7.57, 10.5, 25.29], [6.44, 6.6, 25.2], [10.13, 12.6, 26.02], [9.61, 2.01, 25.94], [9.22, 14.48, 26.12], [5.67, 0.06, 26.52], [8.74, 8.2, 26.2], [7.98, 2.02, 27.21], [7.58, 14.35, 27.38], [7.08, 3.88, 26.94], [9.76, 5.96, 27.58], [10.15, 3.4, 28.56], [7.93, 5.29, 28.23], [11.29, 3.16, 52.92], [1.47, 5.2, 52.07], [8.28, 5.19, 52.08], [3.54, 3.16, 50.93], [9.48, 3.17, 50.83], [5.7, 5.2, 49.97], [0.51, 5.19, 49.68], [7.13, 3.16, 48.85], [2.4, 3.17, 48.61], [4.2, 5.2, 47.79], [9.94, 3.16, 46.82], [8.17, 5.21, 46.05], [1.36, 5.2, 45.83], [6.25, 3.16, 44.95], [0.04, 3.17, 44.65], [3.96, 5.21, 43.96], [9.22, 5.21, 43.68], [2.63, 3.17, 42.79], [7.3, 3.16, 42.57], [5.53, 5.22, 41.79], [11.27, 3.18, 40.82], [1.56, 5.19, 40.05], [8.37, 5.21, 39.83], [3.49, 3.18, 38.95], [9.69, 3.18, 38.65], [5.76, 5.2, 37.97], [0.52, 5.19, 37.67], [7.1, 3.17, 36.79], [2.43, 3.19, 36.57], [4.2, 5.2, 35.79], [9.91, 3.1, 34.92], [8.11, 5.15, 34.11], [1.26, 5.21, 33.9], [6.23, 3.09, 33.14], [11.36, 3.14, 32.76], [3.72, 5.17, 32.13], [9.25, 5.18, 31.77], [2.57, 3.11, 30.76], [7.14, 3.14, 30.73], [5.47, 5.17, 30.08], [11.29, 7.23, 52.92], [1.47, 9.26, 52.07], [8.28, 9.26, 52.08], [3.54, 7.22, 50.93], [9.48, 7.23, 50.83], [5.7, 9.26, 49.97], [0.51, 9.26, 49.68], [7.13, 7.23, 48.85], [2.4, 7.23, 48.61], [4.2, 9.26, 47.79], [9.94, 7.23, 46.82], [8.17, 9.27, 46.05], [1.36, 9.27, 45.83], [6.25, 7.22, 44.95], [0.04, 7.24, 44.65], [3.96, 9.27, 43.96], [9.22, 9.27, 43.68], [2.63, 7.24, 42.79], [7.3, 7.23, 42.57], [5.53, 9.28, 41.79], [11.27, 7.24, 40.82], [1.56, 9.26, 40.05], [8.37, 9.27, 39.83], [3.49, 7.24, 38.95], [9.69, 7.24, 38.65], [5.76, 9.27, 37.97], [0.52, 9.26, 37.67], [7.1, 7.23, 36.79], [2.43, 7.25, 36.57], [4.2, 9.26, 35.79], [9.92, 7.28, 34.87], [8.15, 9.28, 34.09], [1.39, 9.28, 33.79], [6.22, 7.22, 33.09], [11.43, 7.22, 32.69], [3.75, 9.3, 31.93], [9.16, 9.24, 31.69], [2.57, 7.2, 30.79], [7.23, 7.28, 30.73], [5.52, 9.21, 29.75], [11.29, 11.29, 52.92], [1.47, 13.33, 52.07], [8.28, 13.32, 52.08], [3.54, 11.29, 50.93], [9.48, 11.29, 50.83], [5.7, 13.33, 49.97], [0.51, 13.32, 49.68], [7.13, 11.29, 48.85], [2.4, 11.29, 48.61], [4.2, 13.33, 47.79], [9.94, 11.29, 46.82], [8.17, 13.34, 46.05], [1.36, 13.33, 45.83], [6.25, 11.29, 44.95], [0.04, 11.3, 44.65], [3.96, 13.34, 43.96], [9.22, 13.34, 43.68], [2.63, 11.3, 42.79], [7.3, 11.29, 42.57], [5.53, 13.34, 41.79], [11.27, 11.31, 40.82], [1.56, 13.32, 40.05], [8.37, 13.34, 39.83], [3.49, 11.31, 38.95], [9.69, 11.3, 38.65], [5.76, 13.33, 37.97], [0.52, 13.32, 37.67], [7.1, 11.3, 36.79], [2.43, 11.32, 36.57], [4.2, 13.33, 35.79], [9.94, 11.29, 34.81], [8.05, 13.33, 33.95], [1.39, 13.28, 33.76], [6.22, 11.32, 32.88], [11.47, 11.29, 32.66], [3.75, 13.34, 31.76], [9.23, 13.3, 31.62], [2.56, 11.27, 30.55], [7.17, 11.28, 30.49], [5.5, 13.34, 29.65], [11.29, 15.36, 52.92], [1.47, 1.13, 52.07], [8.28, 1.13, 52.08], [3.54, 15.35, 50.93], [9.48, 15.36, 50.83], [5.7, 1.13, 49.97], [0.51, 1.13, 49.68], [7.13, 15.36, 48.85], [2.4, 15.36, 48.61], [4.2, 1.13, 47.79], [9.94, 15.36, 46.82], [8.17, 1.15, 46.05], [1.36, 1.14, 45.83], [6.25, 15.35, 44.95], [0.04, 15.36, 44.65], [3.96, 1.15, 43.96], [9.22, 1.14, 43.68], [2.63, 15.36, 42.79], [7.3, 15.36, 42.57], [5.53, 1.15, 41.79], [11.27, 15.37, 40.82], [1.56, 1.13, 40.05], [8.37, 1.14, 39.83], [3.49, 15.37, 38.95], [9.69, 15.37, 38.65], [5.76, 1.14, 37.97], [0.52, 1.13, 37.67], [7.1, 15.36, 36.79], [2.43, 15.38, 36.57], [4.2, 1.13, 35.79], [9.94, 15.27, 34.82], [8.11, 1.01, 34.03], [1.35, 1.06, 33.81], [6.3, 15.32, 32.89], [11.41, 15.3, 32.64], [3.65, 1.03, 31.99], [9.3, 1.1, 31.7], [2.53, 15.38, 30.52], [7.29, 15.25, 30.4], [5.52, 1.12, 29.8]], "largest_force_eV_per_A": 0.03}, "notes_on_the_results": {"warnings": ["Na₂S₅'s bare levels, and so the dipole, are those of its partly filled plane, and may be far from a real surface's. So may the line-up, where the crystals hardly bond."]}, "run_times": ["structure search with the learned potential PET-MAD and D3 (328 atoms): 1,077 s on 16 vCPUs (AMD EPYC).", "r²SCAN+rVV10 potentials and edges of a bulk crystal in our DFT code, 2 runs (20 to 28 atoms): 12 to 27 s each on 16 vCPUs (AMD EPYC).", "HSE06 band edges of a bulk crystal in our DFT code (28 atoms): 9 s on 60 vCPUs (AMD EPYC).", "HSE06 band edges of a bulk crystal in our DFT code (20 atoms): 43 s on 16 vCPUs (AMD EPYC).", "r²SCAN+rVV10 relaxation of a slab in our DFT code (328 atoms): 787 s on 60 vCPUs (Intel Xeon).", "r²SCAN+rVV10 single point of a slab in our DFT code (328 atoms): 290 s on 60 vCPUs (Intel Xeon).", "r²SCAN+rVV10 relaxation of a slab in our DFT code, 2 runs (160 to 168 atoms): 426 to 498 s each on 16 vCPUs (Intel Xeon).", "r²SCAN+rVV10 single point of a slab in our DFT code, 2 runs (160 to 168 atoms): 212 to 336 s each on 16 vCPUs (Intel Xeon)."]}